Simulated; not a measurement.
{"series": "Adsorption of TiF4 on α-Al₂O₃(0001)", "what_changes": "how the surface is ended", "about": "These values are gathered from the members' own records, and the series may have further members that aren't given here. A pair of members is compared in the methods that have both. The methods disagree on it if two put it in opposite orders, each by more than any stated margin, and it's otherwise too close to tell if one is within that margin. Signs are counted likewise. A percentage is null where the mean size is within the margin. Agreement between methods doesn't show that they're right.", "quantities": [{"quantity": "adsorption energy, in eV", "methods_and_checks": ["Plane-wave PAW DFT, with one adsorbate in a periodic slab's cell. A learned potential proposed the poses, r²SCAN+rVV10 relaxed the best, and the other functionals took its lowest structure, which they relaxed again on metals and left as it was elsewhere, so another form may be lower in them. Each value is for the lowest structure found in which the adsorbate stays whole, counted from the clean slab and the free adsorbate, and is negative for binding. A member that reacted in every start, or in effect in its lowest structure, is missing. Reactions weren't searched for and no barrier was calculated, so a member with no remark on a lower product may be only metastable too. Members can also differ in their cell, as each one's coverage shows, and unlike surfaces in their slab's thickness and in how fully they're ended."], "members": [{"member": "bare α-Al₂O₃(0001)", "note": "0.7 per nm²; Ti bonded to the surface's O at 2.05 Å, with 3 Ti–F bonds much stretched; its class is unchecked against measurements; its own record has a doubt", "r²SCAN+rVV10": -4.55, "rev-vdW-DF2": -3.98, "RPBE-D3": -3.6, "HSE06-D3": -4.37, "ωB97M-V": -4.33}, {"member": "fluorinated α-Al₂O₃(0001), with 15.3 bridging F per nm²", "note": "0.7 per nm²; no bond to the surface; its class is unchecked against measurements", "r²SCAN+rVV10": -0.3, "rev-vdW-DF2": -0.18, "RPBE-D3": -0.24, "HSE06-D3": -0.33, "ωB97M-V": -0.27}, {"member": "hydroxylated α-Al₂O₃(0001), with 15.3 bridging OH per nm²", "note": "0.7 per nm²; Ti bonded to the surface's O at 2.30 Å, hydrogen-bonded; its class is unchecked against measurements", "r²SCAN+rVV10": -1.34, "rev-vdW-DF2": -0.96, "RPBE-D3": -0.81, "HSE06-D3": -1.28, "ωB97M-V": -1.21}], "agreement": {"margin": 0.05, "all methods": {"on_each_member's_sign": {"agree": 3, "disagree": 0}, "on_each_pair's_order": {"agree": 3, "disagree": 0}}, "rev-vdW-DF2 against r²SCAN+rVV10": {"on_each_member's_sign": {"agree": 3, "disagree": 0}, "on_each_pair's_order": {"agree": 3, "disagree": 0}, "mean_difference": 0.357, "mean_absolute_difference_as_percent_of_the_mean_size": 17.3, "mean_absolute_difference_in_changes_between_members_as_percent_of_their_mean_size": 10.6}, "RPBE-D3 against r²SCAN+rVV10": {"on_each_member's_sign": {"agree": 3, "disagree": 0}, "on_each_pair's_order": {"agree": 3, "disagree": 0}, "mean_difference": 0.513, "mean_absolute_difference_as_percent_of_the_mean_size": 24.9, "mean_absolute_difference_in_changes_between_members_as_percent_of_their_mean_size": 20.9}, "HSE06-D3 against r²SCAN+rVV10": {"on_each_member's_sign": {"agree": 3, "disagree": 0}, "on_each_pair's_order": {"agree": 3, "disagree": 0}, "mean_difference": 0.07, "mean_absolute_difference_as_percent_of_the_mean_size": 4.4, "mean_absolute_difference_in_changes_between_members_as_percent_of_their_mean_size": 4.9}, "ωB97M-V against r²SCAN+rVV10": {"on_each_member's_sign": {"agree": 3, "disagree": 0}, "on_each_pair's_order": {"agree": 3, "disagree": 0}, "mean_difference": 0.127, "mean_absolute_difference_as_percent_of_the_mean_size": 6.1, "mean_absolute_difference_in_changes_between_members_as_percent_of_their_mean_size": 4.5}}}]}